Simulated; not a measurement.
{"series": "Adsorption of the compounds MF6 on θ-TaN(0001), with a full layer of NH in the places of the next N", "what_changes": "the central atom M", "about": "These values are gathered from the members' own records, and the series may have further members that aren't given here. A pair of members is compared in the methods that have both. The methods disagree on it if two put it in opposite orders, each by more than any stated margin, and it's otherwise too close to tell if one is within that margin. Signs are counted likewise. A percentage is null where the mean size is within the margin. Agreement between methods doesn't show that they're right.", "quantities": [{"quantity": "adsorption energy, in eV", "methods_and_checks": ["Plane-wave PAW DFT, with one adsorbate in a periodic slab's cell. A learned potential proposed the poses, r²SCAN+rVV10 relaxed the best, and the other functionals took its lowest structure, which they relaxed again on metals and left as it was elsewhere, so another form may be lower in them. Each value is for the lowest structure found in which the adsorbate stays whole, counted from the clean slab and the free adsorbate, and is negative for binding. A member that reacted in every start, or in effect in its lowest structure, is missing. Reactions weren't searched for and no barrier was calculated, so a member with no remark on a lower product may be only metastable too. Members can also differ in their cell, as each one's coverage shows, and unlike surfaces in their slab's thickness and in how fully they're ended."], "members": [{"member": "SF6", "note": "1.1 per nm²; no bond to the surface; the search also met a lower product of a reaction, at -3.26 eV in r²SCAN+rVV10; its class is unchecked against measurements", "r²SCAN+rVV10": -0.26, "rev-vdW-DF2": -0.32}, {"member": "MoF6", "note": "1.1 per nm²; Mo bonded to the surface's Ta at 2.63 Å, hydrogen-bonded, with 3 Ta–N bonds of the slab opened, in effect an addition, in which its F atoms have largely pulled a Ta out of the surface; its class is unchecked against measurements", "r²SCAN+rVV10": -1.91, "rev-vdW-DF2": -0.97, "vdW-DF2": -2.4}, {"member": "WF6", "note": "1.1 per nm²; no bond to the surface; counted from a magnetic state of the clean slab, 0.07 eV below its first in r²SCAN+rVV10; its class is unchecked against measurements; its own record has a doubt", "r²SCAN+rVV10": -1.0, "rev-vdW-DF2": -0.82, "vdW-DF2": -0.99}], "agreement": {"margin": 0.05, "all methods": {"on_each_member's_sign": {"agree": 3, "disagree": 0}, "on_each_pair's_order": {"agree": 3, "disagree": 0}}, "rev-vdW-DF2 against r²SCAN+rVV10": {"on_each_member's_sign": {"agree": 3, "disagree": 0}, "on_each_pair's_order": {"agree": 3, "disagree": 0}, "mean_difference": 0.353, "mean_absolute_difference_as_percent_of_the_mean_size": 37.2, "mean_absolute_difference_in_changes_between_members_as_percent_of_their_mean_size": 60.6}, "vdW-DF2 against r²SCAN+rVV10": {"on_each_member's_sign": {"agree": 2, "disagree": 0}, "on_each_pair's_order": {"agree": 1, "disagree": 0}, "mean_difference": -0.24, "mean_absolute_difference_as_percent_of_the_mean_size": 17.2, "mean_absolute_difference_in_changes_between_members_as_percent_of_their_mean_size": 54.9}}}]}